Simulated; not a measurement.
{"formula": "BaRh2(SeO3)4", "space_group": "P2/c", "property": "elastic stiffness", "method": {"name": "r²SCAN, from the stresses under strains of about 1% with the atoms relaxed, at 0 K", "program": "dft", "known_error": "In our tests of r²SCAN on semiconductors and insulators without moments, the bulk modulus was typically 6% from the measured one (167 crystals), and the shear modulus 4%, mostly too high (57)."}, "notes": ["The constants are the independent ones, in Voigt's notation, with x along a and y in the plane of a and b.", "The first three moduli are a polycrystal's, as Hill's means of Reuss's and Voigt's bounds, and they give the sound speeds and the Debye temperature. The hydrostatic bulk modulus is a single crystal's, in the limit of zero pressure. The minimum conductivity is Cahill's estimate of what vibrations alone would carry in the same solid fully disordered, at high temperature, and isn't the crystal's.", "An elastically stable crystal can still have unstable vibrations.", "The remaining notes are on the crystal's structure and ground state.", "In our tests on compounds of Rh, Ir, Pd, Pt or Au with oxygen or a halogen, the gap in r²SCAN was typically 30 to 50% narrower than HSE06's, which may itself be too wide."], "structure": {"cell": {"a": 9.979, "b": 5.252, "c": 13.927, "beta": 130.86}, "sites": [["Ba", "2e", 0, 0.4181, 0.25], ["Rh", "2a", 0, 0, 0], ["Rh", "2b", 0.5, 0.5, 0], ["Se", "4g", 0.2493, 0.496, 0.0924], ["Se", "4g", 0.3537, 0.0139, 0.8215], ["O", "4g", 0.081, 0.3161, 0.9624], ["O", "4g", 0.1463, 0.0818, 0.187], ["O", "4g", 0.1886, 0.2109, 0.5208], ["O", "4g", 0.2939, 0.2922, 0.8497], ["O", "4g", 0.3508, 0.1816, 0.4188], ["O", "4g", 0.4301, 0.4403, 0.1072]], "relaxed_in": "r²SCAN", "starting_structure": "a guess, made by putting other elements into another crystal's structure, and relaxing or resizing it with learned potentials"}, "values": {"bulk_modulus_GPa": 61.8, "shear_modulus_GPa": 29.0, "young_modulus_GPa": 75.1, "poisson_ratio": 0.3, "elastically_stable": true, "elastic_constants_GPa": {"C11": 84.3, "C12": 52.1, "C13": 24.8, "C22": 129, "C23": 45.5, "C33": 118, "C44": 34.8, "C55": 19.3, "C66": 28.4, "C15": 0.2, "C25": 3.0, "C35": 0.2, "C46": 6.2}, "density_g_per_cm3": 5.12, "hydrostatic_bulk_modulus_GPa": 59.6, "bulk_modulus_bounds_GPa": [59.6, 64.0], "shear_modulus_bounds_GPa": [27.5, 30.4], "universal_anisotropy_index": 0.61, "bulk_over_shear_modulus": 2.13, "young_moduli_along_x_y_z_GPa": [62.8, 88.4, 101], "linear_compressibilities_along_x_y_z_per_TPa": [8.83, 2.14, 5.81], "longitudinal_sound_speed_km_per_s": 4.43, "transverse_sound_speed_km_per_s": 2.38, "mean_sound_speed_km_per_s": 2.66, "debye_temperature_K": 324, "minimum_lattice_thermal_conductivity_W_per_m_K": 0.86}, "ground_state": {"method": "r²SCAN", "program": "dft", "energy_above_hull_meV_per_atom": 0, "magnetic_order": "none"}, "run_times": {"this_property": ["r²SCAN relaxation in a fixed cell for the elastic constants, 9 runs (38 atoms, 36 k-points): from 23 s (3 steps) to 58 s (6 steps) on 16 vCPUs (AMD EPYC), summing to 6.7 min."]}}